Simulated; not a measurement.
{"formula": "Ba2Zn2F9", "space_group": "Pnma", "property": "pair of antisites", "of": {"defect": "Ba and Zn on each other's sites", "ends_as": "another defect, in which an exchanged atom lies far from the site that it was given", "charge": 0}, "method": {"name": "r²SCAN supercell, relaxed in a fixed cell", "program": "dft", "known_error": "It wasn't checked against measurement; in our tests larger cells changed it by up to 0.52 eV, and may change it by more where the two atoms aren't neighbours or leave their sites."}, "notes": ["Two nearby atoms of unlike elements, from among Ba and Zn, were exchanged in a ferromagnetic supercell of 104 atoms that repeats every 9.3 Å, and all atoms were relaxed in the fixed cell.", "An element's sites are numbered in the order in which the structure lists them.", "The remaining notes are on the crystal's structure and ground state.", "Without a U, r²SCAN can turn an insulating oxide or halide with moments into a metal.", "r²SCAN can give a metal moments that are too large, or that the real one lacks, and can choose the wrong order."], "caution": "Some of these results are doubtful; see the notes after them.", "values": {"energy_to_exchange_two_nearby_atoms_eV": 1.95}, "structure": {"cell": {"a": 17.67, "b": 5.624, "c": 7.405}, "sites": [["Ba", "4c", 0.0373, 0.25, 0.2204], ["Ba", "4c", 0.2818, 0.25, 0.4403], ["Zn", "4c", 0.0848, 0.25, 0.7391], ["Zn", "4c", 0.3708, 0.25, 0.9135], ["F", "4c", 0.1918, 0.25, 0.7311], ["F", "4c", 0.2856, 0.25, 0.0722], ["F", "4c", 0.4706, 0.25, 0.7641], ["F", "8d", 0.0757, 0.5012, 0.5525], ["F", "8d", 0.0809, 0.0004, 0.9228], ["F", "8d", 0.1671, 0.5008, 0.2587]], "relaxed_in": "r²SCAN", "starting_structure": "a guess, made by putting other elements into another crystal's structure, and relaxing or resizing it with learned potentials"}, "ground_state": {"method": "r²SCAN", "program": "dft", "energy_above_hull_meV_per_atom": 0, "magnetic_order": "ferromagnetic", "kind_of_order_is_decided_in_this_method": false}, "notes_on_the_results": {"notes": ["The cheapest pair that stays exchanged is Ba2–Zn2 (4.21 Å), whose exchange takes 1.95 eV.", "The exchanged Zn ends 1.5 Å and the exchanged Ba ends 1.8 Å from the site that it was given, so the energy is that of what the swap turns into, and not of a plain pair of antisites. The distances that shorten by 0.4 Å or more, to under 3.6 Å, are 2 Ba–F from 3.24 to 2.65 Å, 1 F–Zn from 2.73 to 1.83 Å, 2 Ba–F from 3.83 to 2.80 Å, 1 Ba–F from 3.44 to 2.82 Å, 2 Ba–F from 4.63 to 2.90 Å, 4 F–Zn from 2.85 to 2.02 Å and 13 more, which may include new bonds. In all, 1 Zn, 1 Ba and 1 F move by 1.5 to 2.5 Å.", "A learned potential (PET-OMat) gave DFT its first guesses. It also pushed the atoms around this pair to look for other minima, and the lowest that it reached in that way led DFT to a higher form. Also relaxed: Ba2–Zn2 (4.21 Å) from a pushed guess, 0.07 eV higher; Ba2–Zn1 (4.12 Å) from a pushed guess, 0.15 eV higher; Ba2–Zn1 (4.12 Å) from its first guess, 0.42 eV higher; Ba1–Zn1 (3.56 Å), 1.67 eV higher. Part of that comparison is only on the relaxation's coarser k-points. Ba2–Zn1 (3.96 Å) doesn't count, since on relaxing one of the two atoms goes back to its own site. Further pairs were relaxed only with that potential, which puts Ba1–Zn2 (3.55 Å), Ba2–Zn2 (3.84 Å), Ba1–Zn2 (4.00 Å) and 3 more higher, though it can misrank them.", "The remaining notes are on the crystal's structure and ground state.", "The magnetic order is undecided, since the lowest states are too close to rank with confidence.", "The ground state's Fermi level lies about 0.2 eV below a gap of about 6.3 eV, with 4 holes between them for every 52 atoms."]}, "run_times": {"this_property": ["The learned potential PET-OMat, relaxations of a supercell with an antisite pair (104 atoms, 10 defect positions): 6.7 min on 16 vCPUs (AMD EPYC).", "r²SCAN relaxation in a fixed cell, 7 runs (104 atoms, 16 k-points, spin-polarised): from 2.3 min (5 steps) to 9.6 min (15 steps) on 16 vCPUs (AMD EPYC), summing to 28 min.", "r²SCAN single point, 3 runs (spin-polarised): from 86 s (52 atoms, 32 k-points) to 8.4 min (104 atoms, 96 k-points) on 16 vCPUs, summing to 12 min.", "r²SCAN single point (104 atoms, 96 k-points, spin-polarised): 6.7 min on 32 vCPUs (AMD EPYC).", "Together these used 16 vCPU-hours.", "Its runs, timed or not, include those on the perfect crystal."]}}